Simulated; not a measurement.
{"property": "nucleation of a metal on a surface: a small cluster, flat against heaped", "metal": "Au", "atoms": 4, "substrate": "bare InP(110)", "series": ["Au clusters on bare InP(110), by the number of atoms", "Clusters of 4 atoms on bare InP(110), by the metal", "Clusters of 4 Au atoms, by the substrate"], "slab": "The slab was cut from the bulk crystal, with 5 atomic layers and a bare, relaxed back. The lowest 2 are held. Its cell has 60 atoms.", "method": "Plane-wave PAW DFT, with a dipole correction, a 2×2 k-mesh shifted off Γ and 0.03 eV of Gaussian smearing, from which the energies are extrapolated to none. r²SCAN+rVV10 (cutoff 450 eV) chose the structures. PBEsol (420 eV) and rev-vdW-DF2 (420 eV) relaxed those again wherever they give a value, with no wider search. All are on r²SCAN+rVV10's lattice. HSE06+D3(BJ) (420 eV) gives single points on r²SCAN+rVV10's structures. In the DFT code each final energy had a search for lower electronic states with collinear spins, which doesn't try every magnetic order. There is no spin–orbit, zero-point or thermal term, and no vibrations were calculated. The free atom is in each method's lowest state, which needn't be the real atom's.", "search": "The learned potentials PET-MAD-S v1.6.0 and PET-OMat-S v1.0.0 (with D3) and a third one relaxed 450 random, grown and altered starts, and any that split or came within 4.3 Å of its periodic image was dropped. r²SCAN+rVV10 at 450 eV on a 1×1 k-mesh shifted off Γ began to relax 21 of their low structures, and went on with 8, of which 4 had the full settings. A potential also chose some of the relaxations' steps, but every structure here ends on DFT's own forces (at most 0.06 eV/Å, or 0.08 in the other relaxed methods).", "definitions": "A cluster is heaped if an atom sits on top of others, or stands over 1.2 Å above one and clearly further from the slab, so an upright one counts. Any other is called flat, and can be tilted, puckered or even three-dimensional. Either may be a saddle. One under which a bond of the slab has parted counts apart, as reacted. Reactions, alloying and defects weren't searched for. But for their difference, the energies are of the lower of flat and heaped, and a positive binding is a gain.", "known_errors": "This method missed our own marks against measurements. In r²SCAN+rVV10, dimers' binding on metals had a median error of 47% (0.09 eV; always guessing the measured median gives 34%), too strong in 6 of 14, with the right sign in 10 of 11 changes over 0.1 eV. Lone atoms' binding, nearly all on metals, had a median error of 26% (0.53 eV; always guessing the measured median gives 15%), too strong in 21 of 26, with the right sign in 48 of 62 changes over 0.1 eV. Whether the flat cluster of six is the lower gave the observed wetting in 50 of 59 pairs, and wrongly said 'wets' in 9 and 'does not wet' in 0, while guessing that metals alone are wetted gets 50. No nitride, silica or passivated face was among these. A search of twice the effort from another seed, on 25 random pairs of this sort, ended over 0.1 eV lower for 8 of 129 structures and as much higher for 1 (by at most 1.2 eV, or 11% of that one's binding against free atoms). It found 6 forms that the first hadn't, and missed 3. With a denser mesh (and a metal one layer thicker) or a wider sheet, the binding per atom of 12 clusters of four against free atoms moved by at most 0.09 eV (2%). Heaped less flat moved by at most 0.11 eV (10% of its mean size), but for one case whose new search missed the lowest heap, by 2.0 eV.", "doubts": ["Some of these results are doubtful; see the notes after them."], "note": "Its flat form's atoms differ in height by 1.2 Å, so that form isn't a level layer.", "energies_eV": {"heaped less flat, for the whole cluster (positive if flat is lower)": {"r²SCAN+rVV10": 0.74, "PBEsol": 0.67, "rev-vdW-DF2": 0.59, "HSE06+D3(BJ)": 0.76}, "binding per atom, against lone adatoms": {"r²SCAN+rVV10": 0.58, "PBEsol": 0.59, "rev-vdW-DF2": 0.51, "HSE06+D3(BJ)": 0.61}, "binding of the last atom, against a lone adatom": {"r²SCAN+rVV10": 0.72, "PBEsol": 0.57, "rev-vdW-DF2": 0.59}, "energy per atom over the bulk metal": {"r²SCAN+rVV10": 0.62, "PBEsol": 0.55, "rev-vdW-DF2": 0.49}, "binding per atom, against free atoms": {"r²SCAN+rVV10": 3.2, "PBEsol": 3.18, "rev-vdW-DF2": 2.88, "HSE06+D3(BJ)": 2.97}, "binding against two clusters, of 2 and 2 atoms": {"r²SCAN+rVV10": 0.13, "PBEsol": 0.04, "rev-vdW-DF2": 0.1, "HSE06+D3(BJ)": 0.04}}, "agreement_on_the_sign": {"heaped less flat, for the whole cluster (positive if flat is lower)": "all 4 methods agree", "binding per atom, against lone adatoms": "all 4 methods agree"}, "reacted_over_the_lowest_intact_in_r²SCAN+rVV10_eV": -0.5, "structures_in_r²SCAN+rVV10": {"surface_cell_ang": [[12.49, 0.0], [0.0, 11.77]], "flat": {"shape": "planar", "raised_atoms": 0, "distances_between_neighbours_ang": [2.58, 2.64, 2.67], "each_atom's_nearest_in_the_slab_ang": ["P 2.43", "P 2.29", "In 2.70", "P 2.35"], "heights_over_the_clean_slab's_highest_atom_but_H_ang": [1.0, 1.02, 2.07, 0.85], "largest_move_of_a_slab_atom_but_H_ang": 0.69, "bader_charge_e": -0.71, "atoms'_Hirshfeld_moments_muB": [0.0, 0.0, 0.0, 0.0], "moment_of_the_cell_muB": 0.0, "highest_filled_and_lowest_empty_level_on_the_mesh_from_the_vacuum_eV": [-5.3, -3.78], "binding_within_the_cluster_lifted_off_and_frozen_eV": 6.12, "binding_of_that_frozen_cluster_to_the_slab_eV": 6.67, "distance_to_its_periodic_image_ang": 6.4, "atoms_from_its_middle_ang": ["Au -0.73 -0.16 -0.24", "Au 2.77 -0.64 -0.21", "Au 1.30 1.21 0.84", "Au -3.35 -0.41 -0.39"], "nearest_slab_atoms_ang": ["P 3.73 -2.34 -1.41", "P -4.48 -2.27 -1.29", "P -0.35 -2.31 -1.29", "In 1.78 2.23 -1.62", "In -2.29 1.96 -1.34"]}, "heaped": {"shape": "planar", "raised_atoms": 1, "distances_between_neighbours_ang": [2.58, 2.6, 2.65, 2.81], "each_atom's_nearest_in_the_slab_ang": ["In 2.67", "P 4.74", "P 2.34", "P 2.26"], "heights_over_the_clean_slab's_highest_atom_but_H_ang": [2.35, 4.31, 0.98, 1.93], "largest_move_of_a_slab_atom_but_H_ang": 0.67, "bader_charge_e": -0.67, "atoms'_Hirshfeld_moments_muB": [0.0, 0.0, 0.0, 0.0], "moment_of_the_cell_muB": 0.0, "highest_filled_and_lowest_empty_level_on_the_mesh_from_the_vacuum_eV": [-5.75, -3.9], "binding_within_the_cluster_lifted_off_and_frozen_eV": 6.59, "binding_of_that_frozen_cluster_to_the_slab_eV": 5.46, "distance_to_its_periodic_image_ang": 8.4, "atoms_from_its_middle_ang": ["Au -0.37 -0.46 -0.04", "Au 0.65 1.01 1.91", "Au -1.64 -2.27 -1.41", "Au 1.36 1.72 -0.46"], "nearest_slab_atoms_ang": ["P 1.58 1.50 -2.71", "P -2.43 -4.17 -2.51", "In -0.65 0.10 -2.63"]}, "reacted": {"shape": "planar", "distances_between_neighbours_ang": [2.72, 2.77, 3.06], "each_atom's_nearest_in_the_slab_ang": ["P 2.54, In 2.80, In 2.86", "P 2.36, In 2.66", "P 2.36", "P 2.33, P 2.42"], "heights_over_the_clean_slab's_highest_atom_but_H_ang": [0.7, 0.89, 0.76, 0.61], "slab_bonds_parted": {"In–P": 2}, "largest_move_of_a_slab_atom_but_H_ang": 1.66, "bader_charge_e": -1.14, "atoms'_Hirshfeld_moments_muB": [0.0, 0.0, 0.0, 0.0], "moment_of_the_cell_muB": 0.0, "highest_filled_and_lowest_empty_level_on_the_mesh_from_the_vacuum_eV": [-5.24, -4.05], "distance_to_its_periodic_image_ang": 6.0, "atoms_from_its_middle_ang": ["Au 1.21 -1.64 -0.04", "Au -1.38 -2.60 0.15", "Au 1.21 1.08 0.02", "Au -1.04 3.15 -0.13"], "nearest_slab_atoms_ang": ["P 1.27 3.43 -0.25", "P -2.65 -4.33 -0.82", "P -2.85 1.72 -0.84", "P 1.34 -4.07 -0.76", "In -1.10 -0.15 -0.86", "In 3.45 -0.19 -0.89", "In -0.57 5.91 -1.08", "In 1.34 -2.81 -3.05", "In -2.79 3.07 -3.04"]}}, "states_in_HSE06+D3(BJ)": {"flat": {"moment_of_the_cell_muB": 0.0, "highest_filled_and_lowest_empty_level_on_the_mesh_from_the_vacuum_eV": [-5.4, -3.51]}, "heaped": {"moment_of_the_cell_muB": 0.0, "highest_filled_and_lowest_empty_level_on_the_mesh_from_the_vacuum_eV": [-5.87, -3.66]}, "clean slab": {"band_edges_from_the_vacuum_on_a_2x2_mesh_through_Gamma_eV": [-5.6, -3.9]}, "D3's_part_of_heaped_less_flat_which_can_jump_with_coordination_eV": 0.5}, "lone_adatom": {"binding_against_the_free_atom_eV": {"r²SCAN+rVV10": 2.62, "PBEsol": 2.59, "rev-vdW-DF2": 2.37, "HSE06+D3(BJ)": 2.36}, "in_r²SCAN+rVV10": {"each_atom's_nearest_in_the_slab_ang": ["P 2.36"], "heights_over_the_clean_slab's_highest_atom_but_H_ang": [0.65], "largest_move_of_a_slab_atom_but_H_ang": 0.47, "bader_charge_e": -0.31, "atoms'_Hirshfeld_moments_muB": [0.3], "moment_of_the_cell_muB": 1.0, "highest_filled_and_lowest_empty_level_on_the_mesh_from_the_vacuum_eV": [-5.26, -4.65]}}, "free_atom's_unpaired_electrons": {"r²SCAN+rVV10": 1.0, "PBEsol": 1.0, "rev-vdW-DF2": 1.0, "HSE06+D3(BJ)": 1.0}, "bulk_metal_cohesive_energy_eV": {"r²SCAN+rVV10": 3.82, "PBEsol": 3.73, "rev-vdW-DF2": 3.37}, "clean_slab_in_r²SCAN+rVV10": {"band_edges_from_the_vacuum_on_a_2x2_mesh_through_Gamma_eV": [-5.41, -4.07]}, "other_runs": "Those of the lone adatom, the clean slab and the other references are in this pair's record of two atoms, and each smaller cluster's in its own.", "notes_on_the_results": {"doubts": ["With 4 Au a reacted structure lies lower in r²SCAN+rVV10, so the intact ones that the energies use are only metastable.", "The program questioned the state or energy of the lone adatom in PBEsol (unconfirmed_state)."]}, "run_times": ["relaxations with a learned potential, and not DFT, 5 runs (64 atoms): 1 to 11 s each on one shared H100.", "search for a cluster's structures on the learned potential PET-MAD-S v1.6.0 (64 atoms): 234 s on 8 vCPUs (Intel Xeon).", "search for a cluster's structures on the learned potential PET-OMat-S v1.0.0 (64 atoms): 172 s on 8 vCPUs (Intel Xeon).", "r²SCAN+rVV10 points of a first look at a cluster, in the DFT code, 10 runs (64 atoms): 11 to 19 s each on one H100.", "r²SCAN+rVV10 points of a first look at a cluster (first steps chosen on PET-MAD-S v1.6.0, corrected to them), in the DFT code, 5 runs (64 atoms): 18 to 19 s each on one H100.", "r²SCAN+rVV10 points of a first look at a cluster (first steps chosen on PET-OMat-S v1.0.0, corrected to them), in the DFT code, 6 runs (64 atoms): 16 to 29 s each on one H100.", "r²SCAN+rVV10 points that relax a cluster, in the DFT code, 5 runs (64 atoms): 8 to 12 s each on one H100.", "r²SCAN+rVV10 points that relax a cluster (first steps chosen on PET-MAD-S v1.6.0, corrected to them), in the DFT code (64 atoms): 15 s on one H100.", "r²SCAN+rVV10 points that relax a cluster, with the search for lower states (first steps chosen on PET-MAD-S v1.6.0, corrected to them), in the DFT code (64 atoms): 35 s on one H100.", "r²SCAN+rVV10 points that relax a cluster, with the search for lower states, in the DFT code, 3 runs (64 atoms): 17 to 21 s each on one H100.", "PBEsol points that relax a cluster, with the search for lower states, in the DFT code, 2 runs (64 atoms): 12 to 18 s each on one H100.", "rev-vdW-DF2 points that relax a cluster, with the search for lower states, in the DFT code, 2 runs (64 atoms): 15 s each on one H100.", "HSE06+D3(BJ) single point of a cluster on its slab, with the search for lower states, in the DFT code, 2 runs (64 atoms): 37 to 45 s each on one H100.", "r²SCAN+rVV10 single points of a cluster lifted off its slab, with the search for lower states, in the DFT code, 2 runs (4 atoms): 10 to 15 s each on one H100."]}